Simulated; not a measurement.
{"film": "amorphous In–Ge oxide (In:Ge = 5:1)", "defect": "one H in an oxygen vacancy", "series": "Single H atoms in oxygen vacancies in amorphous In–Ge oxide (In:Ge = 5:1), from site to site", "method": "Plane-wave PAW DFT in our DFT code, at the one k-point (¼, ¼, ¼) and at the film's own fixed lattice. r²SCAN found the structures, with the middle of a smooth cutoff at 330 eV in the searches and then at 540 eV. HSE06, DD-PBE0 and HISS are single points at those structures, at 510 eV. DD-PBE0 has 1/ε∞ = 0.26 of exact exchange, by the film's calculated ε∞, and HISS is a double range-separated hybrid. An even number of electrons was relaxed without spin, and then tested for a lower magnetic state in r²SCAN, but in the hybrids only at saddles with a narrow gap. \"HSE06, relaxed\" is no single point, but has each structure converged again in HSE06. At each charge DFT relaxed starting structures about the site, and for a full shell that stayed there a learned potential proposed more. The lowest form at the site was taken, which needn't be the lowest in the cell. Where hops were searched, it then settled, step by step, into any lower minimum that it reaches with its electrons kept, either over less than 0.2 eV or, if that minimum is no hop away, by a way no higher than its lowest hop. Values are for the settled form unless they say otherwise. Only forms with the H on metal were searched, and a hydroxyl beside trapped electrons may lie lower, as one did by 1.1 eV in r²SCAN in a cell of amorphous SnO₂. Further electrons count as the defect's if a metal within 4.2 Å of the H has a good share of them, so their trap may be a new bond beside it. Some starts at −1 moved metals, an O or the H by 1 to 3 Å to make room for one, and how fast such a form arises is unknown. The learned potential followed up only the first round of those starts, and only where that gave a new or lower form. A hop moves an O or H by over 1.5 Å to another site, or changes what an H is bonded to. It keeps any trapped electrons at every minimum and saddle on its way, and in r²SCAN has a barrier back of at least 0.15 eV. Its barrier is r²SCAN's highest saddle over the start, with no zero-point energy or correction for images. Where it has several, those within 0.1 eV of that one were tested too, and some lower ones, as where its prefactor is large. Its rate adds the waiting time over any of them that lengthens the wait by a quarter or more in some method. An untested one may still be the slowest. A rate is along that one way, and counts no time in any minimum but the start. A hop's end may fall further. A single hop may be undone, so these aren't the activation energies of diffusion. Climbing-image nudged elastic bands (NEBs) ran towards the likeliest neighbouring minima. A saddle was sought at each hump, and any that converged was relaxed down both sides, until saddles, or NEBs with no hump, joined the two ends, or a few rounds had run. The lowest hops found are given, with each sort of end in turn. Rates are from harmonic transition-state theory with quantum modes and no thermal expansion, times Skodje and Truhlar's tunnelling factor for a parabolic barrier. A prefactor is one saddle's rate divided by exp(−barrier/kT), so it includes the zero-point energy, which the barrier leaves out. Every method's rate has r²SCAN's prefactor, in which any other mode within 15 cm⁻¹ of zero counts as 15. The modes are the whole cell's, at the lower cutoff. Structures and charges are r²SCAN's. A metal counts as bonded to O and to H within 2.65 and 2.45 Å for In and 2.35 and 2.1 Å for Ge. A bond to O is broken or made if it passes that by 0.15 Å on both sides. Coordinates are in Å from the O, the vacant site, the H or the middle of two H.", "film's_making": "The film is modelled by 6 cubic and periodic cells of 155 atoms, with no surface and no hydrogen of their own. They're fully oxidised (In at +3, Ge at +4), so no cation dopes them, and they have no carriers. A learned potential cooled each from a melt, at 30 K/ps from 1,900 to 700 K, at no pressure. Its cations began mixed at random, and cells so small can't show whether they would separate. 1 more of this film's cells was dropped for beginning to crystallise. r²SCAN relaxed the cells to zero pressure, though a cube keeps a shear stress, mostly of 1 to 2 GPa, and aged them: it put a vacancy (neutral, and +2) or a proton at each O, or a hydride beside each metal atom, relaxed, undid that and relaxed again, and kept forms that were over 0.04 eV lower with no O–O or metal–metal bond. A wider search can still find lower ones. A sputtered or ALD film isn't made so, and its structure may differ.", "known_errors": "A random sample of defects was repeated, across some tens of amorphous oxides of In or Sn with various other cations. At the same structures, 55 r²SCAN barriers differed in VASP by 0.04 eV (root mean square; 5% of their mean). Against the RPA at the same structures, 227 barriers differed by 14% of their mean in r²SCAN, 8% in HSE06, 7% in DD-PBE0 and 18% in HISS (root mean squares). On average r²SCAN's were 7% lower, and HISS's 7% higher. The following tests are of the same methods in amorphous In–Ga–Zn oxides, and not in this film. At 34 sites r²SCAN's search was repeated with twice the effort and another seed. Of their 50 lowest barriers, 37 stayed within 0.05 eV. The rest moved by a median of 24%, and three several-fold, mostly as the defect began in another form. At the full cutoff and with opposite finite differences, 12 hops' r²SCAN prefactors moved by 0.08 of a decade (root mean square; 20%), but the harmonic approximation itself wasn't tested. Converged again in cells eight times as large, in r²SCAN at the lower cutoff, 61 barriers moved by 0.10 eV (root mean square; 12% of their mean), and most where the defect rearranges the film widely. Nine more had saddles whose filled level lay over r²SCAN's conduction edge or within 0.3 eV of it, and at least four of those ionised. Even with their electrons kept at the defect, the nine fell by 25% on average (17% in HSE06 at those structures), and two by over 75%.", "lab_check": "Nothing that this method gives for defects in this film has been checked against measurements. Against six measured amorphous oxides with Sn or Mg, HSE06's gaps were on average 31% too narrow, and HISS's and DD-PBE0's 12 and 15% off (root mean squares). What follows is of the same method in oxides of In, Ga and Zn alone. We found no measured barrier or rate that is known to be this defect's, so these values are unchecked. Models of films' anneals and transistors' drift that were built on like calculations have missed their tests against measurements.", "cell": {"atoms": "In50 Ge10 O95", "side_Å": 12.72, "film's_density_g/cm³": 6.45}, "site": "cell 2, site 79 (In4), an O that was chosen at random, apart from its cell's others", "charges": [{"charge": "+1", "start": {"vacant_O_site_in_the_perfect_film": {"its_metals_(and_how_many_O_each_has)": "In at 2.10 Å (5 O), In at 2.15 Å (6 O), In at 2.21 Å (6 O), In at 2.29 Å (6 O)", "Bader_charge_e": -1.29, "electron's_potential_energy_over_the_mean_at_O_eV": 0.12}, "hydrogen_is": "H on metal", "hydrogen": [{"nearest_O_Å": 2.597, "its_metals": "In at 1.90 Å (4 O), In at 2.20 Å (5 O)", "Bader_charge_e": -0.48}]}, "search": "36 relaxations at neighbouring places, 19 NEBs and 22 saddles", "ionising": "It can give electrons to the conduction band, as it becomes a hydroxyl. In r²SCAN the lowest such way found has its top 1.20 eV over the start. That is only an upper bound, and has no rate, since the band lies well over its true edge at this k-point. That way is lower than any hop that was found at this charge, so in r²SCAN it would probably ionise first.", "hops": [{"hop": "from H on metal to a hydroxyl", "saddles_on_the_way": 1, "H_moves_Å": [2.64], "film's_change": {"furthest_move": "In by 1.43 Å", "move_over_0.5_Å": "1 In", "bonds_broken": "5 In–O", "bonds_made": "4 In–O"}, "saddle": {"its_unstable_mode_moves_most": "H", "hydrogen": [{"nearest_O_Å": 1.571, "its_metals": "In at 1.80 Å (3 O), In at 2.29 Å (5 O)", "Bader_charge_e": -0.06}], "atoms_within_3.5_Å_of_the_moving_H_xyz": "H 0.00 0.00 0.00; O 1.46 0.19 -0.55; In -1.31 0.97 0.76; In 0.52 -1.16 -1.90; O 0.47 -1.08 2.10; O 0.06 2.59 0.32; In 0.89 2.01 -1.64; O 0.15 0.59 -2.91; O 1.30 -2.64 -0.60; In -0.01 -2.96 0.95; O -1.36 -2.21 -1.90; In 3.21 0.42 0.50; O 2.38 1.73 1.84", "imaginary_wavenumber_cm⁻¹": 984}, "end": {"hydrogen_is": "a hydroxyl", "hydrogen": [{"nearest_O_Å": 0.991, "next_O_Å": 1.79, "between_those_O_Å": 2.76, "nearest_O's_metals": "In at 2.11 Å (6 O), In at 2.20 Å (5 O), In at 2.47 Å (6 O)", "Bader_charge_e": 0.61}], "trapped_electrons": {"of_the_highest_filled_level": "In with 3 O has 23% (and gains 0.81 e), In with 4 O has 13% (and gains 0.38 e)", "closest_of_those_metals": "In–In at 2.96 Å, against 4.00 in the perfect film"}}, "end_over_the_start_eV": {"r²SCAN": -0.7, "HSE06": -0.78, "DD-PBE0": -0.77, "HISS": -0.65, "HSE06, relaxed": -0.79}, "barrier_eV": {"r²SCAN": 1.39, "HSE06": 1.49, "DD-PBE0": 1.51, "HISS": 1.76, "HSE06, relaxed": 1.48}, "barrier's_range_across_methods": {"eV": 0.37, "percent_of_their_mean": 24}, "zero-point_change_eV": -0.06, "rates": {"100 °C": {"prefactor_THz": 720.0, "log10_of_the_rate_per_second": {"r²SCAN": -3.9, "HSE06": -5.2, "DD-PBE0": -5.6, "HISS": -9.0, "HSE06, relaxed": -5.1}, "range_in_decades": 5.0, "H's_rate_over_D's": 1.9}, "250 °C": {"prefactor_THz": 450.0, "log10_of_the_rate_per_second": {"r²SCAN": 1.2, "HSE06": 0.3, "DD-PBE0": 0.1, "HISS": -2.3, "HSE06, relaxed": 0.4}, "range_in_decades": 3.6, "H's_rate_over_D's": 1.6}, "400 °C": {"prefactor_THz": 380.0, "log10_of_the_rate_per_second": {"r²SCAN": 4.2, "HSE06": 3.5, "DD-PBE0": 3.2, "HISS": 1.4, "HSE06, relaxed": 3.5}, "range_in_decades": 2.8, "H's_rate_over_D's": 1.5}}}, {"hop": "from H on metal to a hydroxyl", "saddles_on_the_way": 1, "H_moves_Å": [3.44], "film's_change": {"furthest_move": "In by 0.68 Å", "move_over_0.5_Å": "1 In", "bonds_broken": "3 In–O", "bonds_made": "3 In–O"}, "saddle": {"its_unstable_mode_moves_most": "H", "hydrogen": [{"nearest_O_Å": 1.583, "its_metals": "In at 1.99 Å (4 O), In at 2.41 Å (5 O)", "Bader_charge_e": -0.08}], "atoms_within_3.5_Å_of_the_moving_H_xyz": "H 0.00 0.00 0.00; O 1.05 0.39 -1.12; In -1.36 -1.28 0.67; In 2.00 -1.28 -0.40; O 0.29 -2.51 -0.58; O 2.75 0.21 0.97; In 2.21 1.95 -0.37; In 1.29 0.79 2.60; O -2.62 -1.31 -1.24; O 0.37 3.07 -0.80; O -1.24 1.25 -2.81; O 1.44 2.57 1.60; Ge -0.99 2.67 -1.81", "imaginary_wavenumber_cm⁻¹": 1139}, "end": {"hydrogen_is": "a hydroxyl", "hydrogen": [{"nearest_O_Å": 1.012, "next_O_Å": 1.56, "between_those_O_Å": 2.56, "nearest_O's_metals": "In at 2.10 Å (5 O), In at 2.11 Å (6 O), In at 2.29 Å (6 O)", "Bader_charge_e": 0.64}], "trapped_electrons": {"of_the_highest_filled_level": "In with 4 O has 23% (and gains 0.69 e), In with 5 O has 6% (and gains 0.19 e), In with 5 O has 6% (and gains 0.15 e)", "closest_of_those_metals": "In–In at 3.07 Å, against 3.22 in the perfect film"}}, "end_over_the_start_eV": {"r²SCAN": -0.66, "HSE06": -0.71, "DD-PBE0": -0.68, "HISS": -0.53, "HSE06, relaxed": -0.72}, "barrier_eV": {"r²SCAN": 1.4, "HSE06": 1.54, "DD-PBE0": 1.58, "HISS": 1.88, "HSE06, relaxed": 1.54}, "barrier's_range_across_methods": {"eV": 0.48, "percent_of_their_mean": 30}, "zero-point_change_eV": -0.1, "rates": {"100 °C": {"prefactor_THz": 7200.0, "log10_of_the_rate_per_second": {"r²SCAN": -3.1, "HSE06": -5.0, "DD-PBE0": -5.4, "HISS": -9.5, "HSE06, relaxed": -5.0}, "range_in_decades": 6.4, "H's_rate_over_D's": 2.7}, "250 °C": {"prefactor_THz": 3000.0, "log10_of_the_rate_per_second": {"r²SCAN": 2.0, "HSE06": 0.6, "DD-PBE0": 0.3, "HISS": -2.6, "HSE06, relaxed": 0.6}, "range_in_decades": 4.6, "H's_rate_over_D's": 1.9}, "400 °C": {"prefactor_THz": 2100.0, "log10_of_the_rate_per_second": {"r²SCAN": 4.8, "HSE06": 3.8, "DD-PBE0": 3.5, "HISS": 1.3, "HSE06, relaxed": 3.8}, "range_in_decades": 3.6, "H's_rate_over_D's": 1.6}}, "notes": ["Its prefactor is unusually large, as the modes are much softer at the saddle. The harmonic rate may be too high."]}, {"hop": "H moves among the metals", "saddles_on_the_way": 1, "H_moves_Å": [3.85], "film's_change": {"furthest_move": "In by 1.07 Å", "move_over_0.5_Å": "3 In", "bonds_broken": "5 In–O", "bonds_made": "4 In–O"}, "saddle": {"its_unstable_mode_moves_most": "H", "hydrogen": [{"nearest_O_Å": 2.077, "its_metals": "In at 1.69 Å (4 O)", "Bader_charge_e": -0.33}], "atoms_within_3.5_Å_of_the_moving_H_xyz": "H 0.00 0.00 0.00; In -1.06 0.20 1.30; O 2.05 -0.31 0.18; Ge 1.44 -1.35 -1.09; Ge -1.30 -0.32 -1.85; O -1.94 0.94 -0.83; O 0.42 -0.53 -2.30; O 0.31 -2.55 -0.51; O 0.16 -1.21 2.37; O -2.23 -1.73 -1.17; O -2.78 -1.12 1.53; O -1.67 1.74 2.43; In 2.30 -0.73 2.46", "imaginary_wavenumber_cm⁻¹": 320}, "end": {"hydrogen_is": "H on metal", "hydrogen": [{"nearest_O_Å": 2.096, "its_metals": "Ge at 1.77 Å (4 O), In at 1.83 Å (4 O)", "Bader_charge_e": -0.45}]}, "end_over_the_start_eV": {"r²SCAN": 1.51, "HSE06": 1.37, "DD-PBE0": 1.37, "HISS": 1.33, "HSE06, relaxed": 1.37}, "barrier_eV": {"r²SCAN": 1.81, "HSE06": 1.62, "DD-PBE0": 1.61, "HISS": 1.5, "HSE06, relaxed": 1.62}, "barrier's_range_across_methods": {"eV": 0.31, "percent_of_their_mean": 19}, "zero-point_change_eV": 0.09, "rates": {"100 °C": {"prefactor_THz": 0.18, "log10_of_the_rate_per_second": {"r²SCAN": -13.2, "HSE06": -10.7, "DD-PBE0": -10.6, "HISS": -9.1, "HSE06, relaxed": -10.7}, "range_in_decades": 4.1, "H's_rate_over_D's": 0.9}, "250 °C": {"prefactor_THz": 0.34, "log10_of_the_rate_per_second": {"r²SCAN": -5.9, "HSE06": -4.1, "DD-PBE0": -4.0, "HISS": -3.0, "HSE06, relaxed": -4.1}, "range_in_decades": 2.9, "H's_rate_over_D's": 1.0}, "400 °C": {"prefactor_THz": 0.46, "log10_of_the_rate_per_second": {"r²SCAN": -1.9, "HSE06": -0.5, "DD-PBE0": -0.4, "HISS": 0.4, "HSE06, relaxed": -0.5}, "range_in_decades": 2.3, "H's_rate_over_D's": 1.1}}}]}], "note_on_the_runs": "A run of rough relaxations has up to four, with the time of all and the steps of the longest.", "run_times": ["rough r²SCAN relaxations of a search, in our DFT code, 9 runs (155 atoms): 358 to 2,248 s each on 4 vCPUs (AMD EPYC, Intel Xeon).", "rough r²SCAN bands, with their saddles and descents, in our DFT code, 19 runs (155 atoms): 459 to 3,920 s each on 4 vCPUs (AMD EPYC, Intel Xeon).", "r²SCAN saddle search and single point, in our DFT code, 4 runs (155 atoms): 146 to 782 s each on 8 vCPUs (AMD EPYC, Intel Xeon).", "single points in HSE06, DD-PBE0, HISS, with the search for lower states, in our DFT code, 6 runs (155 atoms): 39 to 51 s each on one H100.", "HSE06 saddle search and single point, in our DFT code, 3 runs (155 atoms): 28 to 36 s each on one H100.", "r²SCAN relaxation and single point, in our DFT code, 3 runs (155 atoms): 198 to 661 s each on 8 vCPUs (AMD EPYC, Intel Xeon).", "HSE06 relaxation and single point, in our DFT code, 3 runs (155 atoms): 24 s each on one H100.", "the whole cell's rough r²SCAN force constants, by finite differences, in our DFT code, 4 runs (155 atoms): 137 to 159 s each on one H100."]}